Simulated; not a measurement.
{"property": "segregation of a dopant, solute or vacancy to a planar fault", "host": "WSi2", "host_structure": "C11b", "fault": "stacking fault on (1 1 0), with a shift of 1/4[1 -1 1]", "guest": "Mg on a site of W", "series": ["Guests on sites of W at the stacking fault on (1 1 0), with a shift of 1/4[1 -1 1] in C11b WSi2"], "definition": "A segregation energy is that of the cell with the guest at a site, less that with it at the reference, 12.5 Å from the fault's middle. A negative one means that the fault binds the guest.", "method": "r²SCAN, with plane waves and PAW, in a fixed periodic cell of 132 sites, in which the faults lie 25 Å apart and the guest 9.0 Å from its images. The learned potential PET-MAD, which knows no charge, relaxed 15 starts, with the guest or its neighbours pushed off each site. r²SCAN relaxed every atom, from each ideal site, keeping each start's symmetry. The plane waves faded out smoothly about a cutoff of 330 eV, with Gaussian smearing of 0.2 eV, and energies are taken to zero width. It was relaxed on 3×3×1 k-points, and its energy is on 8×8×2. The DFT code's search for lower electronic states ran on each final structure, on the coarser mesh, and included magnetic ones. PBEsol and RPBE repeated the main sites as single points on r²SCAN's structures, at 330 and 330 eV. The structures were scaled by 0.999 for PBEsol and 1.011 for RPBE, which brings the pure host to that functional's own volume. There is no spin–orbit coupling, and no vibration or temperature. Neighbours are listed out to 3.15 Å, or to 1.22 times the nearest one's distance if that is more.", "known_errors": "These segregation energies haven't been checked against measurements. Wider or longer cells, or denser k-meshes, moved the energies of ten substitutional solutes in nonmagnetic elemental metals by 0.005 eV (5%) on average, and at most by 0.02. Larger cells weren't tried in compounds. A search with three times the starts and no symmetry changed one of 13 cases drawn at random, none of them an interstitial, by over 0.01 eV. That was Ni in TiN, by 0.06, which can leave its site in several directions. A metal's expansion is an estimate, corrected by the finer mesh's stress and a guessed stiffness, and can differ by 0.05 Å from its relaxed structure's.", "segregation_energy_on_the_site_nearest_the_fault's_middle_eV": {"r2SCAN": 0.06, "PBEsol": 0.088, "RPBE": 0.074}, "agreement": "The methods agree on the sign. They span 0.028, or 38% of their mean size.", "lowest_site_near_the_fault": {"height_ang": -3.37, "segregation_energy_eV": {"r2SCAN": -0.23, "PBEsol": -0.207, "RPBE": -0.214}}, "sites": [{"height_ang": -1.12, "segregation_energy_eV": {"r2SCAN": 0.06, "PBEsol": 0.088, "RPBE": 0.074}, "r2SCAN": {"without_the_guest": {"neighbours_ang": "4 Si at 2.591, 2 Si at 2.602, 2 Si at 2.608, 2 Si at 2.636", "bader_charge_e": 0.06}, "neighbours_ang": "2 Si at 2.589, 4 Si at 2.594, 2 Si at 2.599, 2 Si at 2.690", "move_off_the_site_ang": 0.01, "bader_charge_e": 1.64, "segregation_on_the_coarser_mesh_eV": -0.037}}, {"height_ang": -3.37, "segregation_energy_eV": {"r2SCAN": -0.23, "PBEsol": -0.207, "RPBE": -0.214}, "r2SCAN": {"without_the_guest": {"neighbours_ang": "8 Si at 2.611, 2 Si at 2.616", "bader_charge_e": 0.1}, "neighbours_ang": "2 Si at 2.625, 4 Si at 2.650, 2 Si at 2.663, 2 Si at 2.680, 2 W at 3.176, 1 W at 3.201", "move_off_the_site_ang": 0.03, "bader_charge_e": 1.64, "segregation_on_the_coarser_mesh_eV": -0.243}}, {"height_ang": -5.64, "segregation_energy_eV": {"r2SCAN": 0.032}, "r2SCAN": {"without_the_guest": {"neighbours_ang": "2 Si at 2.604, 4 Si at 2.609, 4 Si at 2.617", "bader_charge_e": 0.08}, "neighbours_ang": "2 Si at 2.639, 4 Si at 2.659, 3 Si at 2.669, 1 Si at 2.673, 2 W at 3.188, 2 W at 3.202", "move_off_the_site_ang": 0.01, "bader_charge_e": 1.63, "segregation_on_the_coarser_mesh_eV": 0.035}}, {"height_ang": -10.19, "segregation_energy_eV": {"r2SCAN": 0.009}, "r2SCAN": {"without_the_guest": {"neighbours_ang": "8 Si at 2.611, 2 Si at 2.613", "bader_charge_e": 0.08}, "neighbours_ang": "2 Si at 2.637, 4 Si at 2.658, 4 Si at 2.674, 2 W at 3.192, 2 W at 3.200", "move_off_the_site_ang": 0.01, "bader_charge_e": 1.63, "segregation_on_the_coarser_mesh_eV": 0.008}}, {"height_ang": 12.46, "role": "the reference", "stands_at_eV": 0.0, "r2SCAN": {"without_the_guest": {"neighbours_ang": "10 Si at 2.611", "bader_charge_e": 0.08}, "neighbours_ang": "2 Si at 2.637, 4 Si at 2.658, 4 Si at 2.674, 4 W at 3.196", "move_off_the_site_ang": 0.0, "bader_charge_e": 1.63}}], "relaxation_volume_at_the_reference_from_the_cell's_pressure_r2SCAN_ang3": 5.1, "clean_fault_r2SCAN": {"energy_mJ_per_m2": 518, "expansion_along_the_normal_ang": -0.06, "volume_for_each_site_ang3": 13.38}, "perfect_crystal_r2SCAN": {"space_group": "I4/mmm (139)", "unstrained_cell_to_which_the_indices_refer": {"a_ang": 3.211, "b_ang": 3.211, "c_ang": 7.804, "alpha": 90.0, "beta": 90.0, "gamma": 90.0}, "bulk_modulus_at_fixed_shape_and_sites_GPa": 237}, "structures_r2SCAN": {"about": "The atoms are those nearest the guest, in Å from it, with z along the fault's normal.", "cell_ang": [[9.029, 0.0, 0.0], [4.46, 7.85, 0.0], [-2.257, 0.0, 24.918]], "at_a_height_of_-1.12_ang": ["Mg 0.000 0.000 0.000", "Si -2.211 -1.344 0.023", "Si 2.213 1.345 0.026", "Si 0.018 -1.332 2.225", "Si -0.013 -2.593 -0.001", "Si -0.016 1.328 2.229", "Si 0.015 2.595 -0.002", "Si -1.130 -0.653 -2.247", "Si 1.128 0.651 -2.251", "Si -2.324 1.356 0.010", "Si 2.322 -1.357 0.010", "W -2.251 -0.010 2.234", "W 2.253 0.010 2.235", "W -1.153 1.957 -2.248", "W 1.153 -1.959 -2.249", "Si -2.258 -2.604 2.244", "Si 2.260 2.603 2.244", "Si -2.262 2.611 2.248", "Si 2.262 -2.612 2.249", "Si -1.112 -3.275 -2.261", "Si 1.112 3.275 -2.261", "Si -3.408 0.650 -2.257", "Si 3.408 -0.652 -2.257", "W -2.230 -3.925 0.000", "W -4.514 0.000 0.012", "W 3.376 1.965 -2.270", "W -3.377 -1.968 -2.271", "W 0.000 0.000 -4.529", "W -2.284 3.925 0.007", "Si -1.147 0.652 4.493"], "at_the_reference": ["Mg 0.000 0.000 0.000", "Si -2.279 -1.326 0.000", "Si 2.279 1.326 0.000", "Si -0.045 2.657 0.000", "Si -2.288 1.352 0.000", "Si 2.288 -1.352 0.000", "Si 0.045 -2.657 0.000", "Si -1.116 -0.650 2.342", "Si -1.117 -0.649 -2.341", "Si 1.117 0.649 2.341", "Si 1.116 0.650 -2.342", "W -1.135 1.950 2.263", "W 1.135 -1.950 -2.263", "W -1.135 1.951 -2.263", "W 1.135 -1.951 2.263", "Si -3.398 0.646 2.281", "Si 3.398 -0.646 -2.281", "Si 1.117 3.274 2.281", "Si -3.399 0.647 -2.281", "Si 1.117 3.274 -2.281", "Si -1.117 -3.274 2.281", "Si 3.399 -0.647 2.281", "Si -1.117 -3.274 -2.281", "W -3.366 -1.959 2.278", "W -3.366 -1.959 -2.277", "W 3.366 1.959 2.277", "W 3.366 1.959 -2.278", "W 2.230 3.925 0.000", "W 4.514 0.000 0.000", "W -2.284 3.925 0.000"]}, "run_times": ["r²SCAN relaxation of the perfect crystal, in the DFT code (3 atoms): 45 s on 8 vCPUs (AMD EPYC).", "a search of a boundary's structures on the learned potential PET-MAD (33 atoms): 40 s on 16 vCPUs (Intel Xeon).", "r²SCAN relaxation of a fault, with single points of it and of the perfect crystal, in the DFT code (33 atoms): 418 s on 16 vCPUs (AMD EPYC).", "a search of a guest's sites and forms on the learned potential PET-MAD (132 atoms): 68 s on 16 vCPUs (AMD EPYC).", "r²SCAN runs of the wide cell without a guest, in the DFT code, 2 runs (132 atoms): 135 to 252 s each on 16 vCPUs (AMD EPYC).", "r²SCAN relaxation and single point of a guest at one site, in the DFT code, 5 runs (132 atoms): 645 to 890 s each on 16 vCPUs (AMD EPYC).", "PBEsol search for the perfect crystal's volume, in the DFT code (3 atoms): 11 s on 8 vCPUs (AMD EPYC).", "PBEsol single points on r²SCAN's structures, in the DFT code, 3 runs (132 atoms): 293 to 435 s each on 16 vCPUs (AMD EPYC).", "RPBE search for the perfect crystal's volume, in the DFT code (3 atoms): 21 s on 8 vCPUs (AMD EPYC).", "RPBE single points on r²SCAN's structures, in the DFT code, 3 runs (132 atoms): 267 to 432 s each on 16 vCPUs (AMD EPYC)."]}